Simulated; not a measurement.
{"material": "amorphous As₃₂Ge₁₈Se₅₀", "family": "chalcogenide glasses", "design": {"Ge": 18, "As": 32, "Sb": 0, "Si": 0, "Ga": 0, "chalcogens": {"Se": 100}}, "nominal_atomic_percent": {"As": 32, "Ge": 18, "Se": 50.0}, "method": "One small cell of this glass, which a learned potential quenched from the melt. r²SCAN-D3 in the DFT code relaxed the atoms without spin, in a cell whose volume the potential had set, and HSE06 was run on the result. A gap lies between a cell's highest filled and lowest empty levels at Γ. The gap without tail states leaves about four orbitals per hundred atoms out of each band. The formation energy is from the elements' crystals, with no correction. The quench is many orders of magnitude faster than any real melt's, and the glass has no hydrogen or pores, so a deposited film may be denser or lighter. This composition may crystallise or unmix when it is really melted. In tests r²SCAN-D3 lowered the potential's resting cells by 20 to 75 meV/atom, so the potential's structures are approximate.", "check_against_measurements": "None of these values has been checked against measurements.", "atoms_in_the_cell": {"As": 26, "Ge": 15, "Se": 41}, "shows_crystalline_order": false, "formation_energy_ev_per_atom": -0.068, "r2scan_gap_ev": 0.715, "r2scan_gap_without_tail_states_ev": 1.538, "hse06_gap_ev": 1.122, "hse06_gap_without_tail_states_ev": 2.01, "relaxation": {"converged": true, "steps": 16, "energy_change_ev": -2.15, "largest_force_left_ev_per_angstrom": 0.049}, "structure_from_the_learned_potential": {"cubic_cell_side_angstrom": 13.503, "positions_angstrom": {"As": [[6.96, 10.25, 3.803], [4.503, 9.585, 3.995], [4.347, 8.776, 9.266], [0.58, 1.679, 4.979], [11.016, 7.291, 1.048], [2.392, 13.006, 2.497], [11.917, 0.849, 6.188], [8.28, 1.924, 6.315], [3.6, 10.426, 0.278], [8.499, 9.697, 5.684], [4.327, 0.763, 1.158], [2.137, 9.794, 9.923], [13.25, 3.986, 4.357], [12.006, 12.921, 12.541], [4.179, 3.201, 10.295], [7.668, 3.86, 4.813], [7.007, 2.838, 2.644], [2.536, 1.894, 11.645], [6.554, 4.727, 1.06], [4.153, 1.782, 8.226], [0.835, 6.444, 0.894], [9.34, 11.75, 0.927], [8.49, 9.603, 1.885], [5.263, 3.955, 5.4], [5.09, 6.388, 4.907], [3.324, 11.887, 4.586]], "Ge": [[2.337, 4.389, 9.196], [6.775, 12.65, 3.603], [10.017, 12.191, 5.688], [7.183, 1.017, 10.059], [5.238, 11.786, 8.829], [10.086, 12.49, 11.038], [13.063, 9.15, 7.137], [8.679, 5.143, 8.895], [1.941, 5.36, 12.487], [2.461, 8.859, 12.199], [10.06, 9.362, 3.779], [12.784, 12.215, 8.993], [8.417, 5.218, 11.946], [8.037, 7.305, 5.888], [1.44, 6.205, 6.045]], "Se": [[0.594, 11.396, 7.228], [11.099, 7.247, 3.482], [7.21, 6.653, 3.698], [4.0, 0.116, 12.39], [3.72, 6.832, 11.863], [8.905, 0.127, 3.897], [1.266, 8.46, 5.429], [0.242, 0.684, 2.828], [10.534, 2.804, 6.364], [6.074, 6.889, 7.057], [5.065, 13.462, 5.026], [11.543, 10.925, 0.311], [0.332, 12.182, 11.148], [9.6, 1.185, 10.375], [8.654, 6.121, 0.64], [8.317, 11.467, 12.236], [1.966, 4.895, 4.118], [9.772, 6.154, 7.003], [10.293, 4.653, 10.6], [3.08, 6.145, 7.801], [12.529, 1.017, 8.496], [2.797, 3.395, 0.027], [7.249, 12.811, 8.223], [12.25, 5.287, 0.644], [6.135, 12.71, 1.313], [7.05, 3.385, 12.617], [0.489, 8.216, 9.301], [11.624, 11.063, 4.145], [0.514, 4.796, 10.654], [0.288, 8.375, 13.079], [4.328, 8.67, 1.765], [4.681, 3.269, 3.184], [12.932, 5.064, 6.509], [7.241, 6.469, 10.279], [7.34, 3.154, 8.318], [1.962, 2.59, 7.687], [3.314, 13.181, 9.044], [5.499, 10.353, 10.717], [1.532, 11.153, 1.282], [10.693, 11.104, 9.19], [4.601, 10.132, 7.254]]}}, "structure_relaxed_by_dft": {"cubic_cell_side_angstrom": 13.503, "positions_angstrom": {"As": [[6.838, 10.253, 3.642], [4.345, 9.491, 3.944], [4.256, 8.811, 9.302], [0.905, 1.457, 5.052], [10.739, 7.155, 0.972], [2.521, 12.903, 2.239], [12.192, 0.695, 6.042], [8.616, 1.794, 6.22], [3.376, 10.342, 0.298], [8.425, 9.866, 5.527], [4.755, 1.458, 0.958], [2.026, 9.804, 9.885], [0.057, 3.756, 4.339], [11.852, 12.847, 12.617], [4.449, 3.465, 10.272], [7.838, 3.771, 4.891], [6.957, 2.387, 3.009], [2.763, 2.026, 11.454], [6.31, 3.49, 0.865], [4.267, 1.901, 8.271], [0.699, 6.551, 0.883], [9.219, 11.873, 0.817], [8.33, 9.695, 1.683], [5.527, 3.769, 5.754], [5.104, 6.156, 5.168], [3.069, 11.674, 4.356]], "Ge": [[2.538, 4.535, 9.155], [6.642, 12.702, 3.682], [10.499, 12.022, 5.739], [7.191, 1.338, 9.953], [5.17, 11.919, 8.894], [9.98, 12.676, 10.991], [12.944, 9.157, 7.045], [8.716, 5.374, 9.121], [1.836, 5.34, 12.568], [2.277, 8.813, 12.135], [9.961, 9.492, 3.574], [12.639, 12.237, 8.982], [8.609, 5.008, 12.171], [7.999, 7.472, 5.966], [1.428, 6.29, 5.917]], "Se": [[0.399, 11.452, 7.175], [10.862, 7.286, 3.389], [7.111, 6.69, 3.86], [4.428, 0.479, 12.299], [3.659, 6.817, 12.134], [8.841, 0.027, 4.247], [1.184, 8.495, 5.246], [0.461, 0.545, 2.869], [10.793, 2.639, 5.612], [6.072, 7.014, 7.206], [4.862, 12.995, 5.246], [11.233, 10.717, 0.13], [0.168, 12.343, 11.167], [9.624, 1.328, 10.17], [8.708, 5.885, 0.879], [8.104, 11.79, 12.137], [2.165, 4.957, 4.078], [9.77, 6.716, 7.399], [10.476, 4.963, 10.703], [2.997, 6.411, 7.733], [12.495, 1.031, 8.363], [2.532, 3.28, 0.038], [7.186, 12.901, 8.291], [12.178, 5.251, 0.748], [6.175, 12.942, 1.37], [7.937, 2.777, 12.744], [0.256, 8.341, 9.226], [11.662, 11.103, 3.788], [0.634, 4.814, 10.581], [0.062, 8.272, 12.837], [4.007, 8.522, 1.817], [4.683, 2.997, 3.61], [13.043, 4.918, 6.409], [7.175, 6.268, 10.719], [7.623, 3.459, 8.246], [2.098, 2.777, 7.639], [3.292, 13.376, 9.166], [5.256, 10.47, 10.791], [1.306, 11.042, 1.275], [10.571, 11.132, 9.269], [4.628, 10.217, 7.352]]}}, "run_times": ["a learned potential's quench at 0.5 K/ps in LAMMPS, 4 melts to a run, 4 runs (400 atoms): 5,649 to 5,680 s each on 4 vCPUs (AMD EPYC).", "a learned potential's quench of 6 small cells in LAMMPS (82 atoms): 491 s on 4 vCPUs (AMD EPYC).", "r²SCAN-D3 relaxation, 6 runs (80 to 82 atoms): 139 to 354 s each on 16 vCPUs (AMD EPYC, Intel Xeon).", "r²SCAN-D3 single point, 6 runs (80 to 82 atoms): 11 to 24 s each on 16 vCPUs (AMD EPYC, Intel Xeon).", "HSE06 single point, 6 runs (80 to 82 atoms): 30 to 77 s each on 16 vCPUs (AMD EPYC, Intel Xeon)."]}